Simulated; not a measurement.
{"material": "P4mm BaTiO₃(110) on Pca2₁ HfO₂(110)", "family": "junctions of semiconductors and insulators", "design": {"substrate": "HfO2 Pca2_1", "film": "BaTiO3", "fit": 1}, "method": "One abrupt interface between two stoichiometric slabs in vacuum, at 0 K, with the film strained to the substrate. Indices are on the axes of each space group's standard setting. Each crystal was relaxed beforehand in r²SCAN+rVV10 in VASP. The learned potential PET-MAD ranked its faces and endings, and with D3 chose the arrangement, and but for magnetic metals and some other magnets set the film's thinning and inner displacements and each slab's far face, which DFT holds as they are. r²SCAN+rVV10 in our DFT code (PAW, 480 eV, dipole correction) relaxed up to 6 Å on each side of the interface, and the same atoms of each slab alone, for up to three pairs of endings. The values are those of the pair with the highest work of separation less the cost of its two cuts, which is the potential's less what the bare slabs gain in DFT. Band edges are those of the unstrained bulk crystals in HSE06, plus any spin–orbit shift from r²SCAN in VASP, lined up by the atoms' potentials in each slab's middle, and followed to the interface along any field there.", "check_against_measurements": {"summary": "The valence offsets were compared with published measurements on 103 pairs, whatever face was measured, and the conduction offsets on 40, many of them derived from measured gaps. They were 0.91 and 0.93 eV off (root mean square). Half of the valence offsets were within 0.38 eV, but 19 missed by over 1 eV, and the worst by 3.9 eV. Sorted afterwards, those with a face that is said to be made neutral by a partly filled plane, or with a warning of a field, did no better than predicting no change, and those with a gap of over 6 eV were about 1.2 eV off. The work and the dipole are unchecked. About a fifth of the library was added after this comparison: most of its magnets, ordered alloys and semimetals, every crystal of over 24 atoms, and those with Pr, Nd or a noble gas.", "properties": {"valence offset": {"bar": "missed, with a mean error in a change of 0.92 eV, against a bar of 0.35 and 1.76 for predicting no change", "least_change_taken_as_resolved": "0.95 eV"}, "conduction offset": {"bar": "missed, with a mean error in a change of 0.70 eV, against a bar of 0.35 and 1.42 for predicting no change", "least_change_taken_as_resolved": "0.95 eV"}}}, "warnings": ["Nothing tests how far the two crystals would react in time, or whether this interface could be grown. Other faces, endings or oxygen contents can give very different values."], "caution": "Some of these results are doubtful; see the notes after them.", "substrate": {"formula": "HfO2", "space_group": "Pca2_1", "lattice_lengths_A": [5.223, 5.015, 5.037], "face": "(110)", "cells_in_the_ending": 1, "outer_planes_before_relaxing": "HfO₃, Hf at 0.4 Å, O at 0.9 Å, O at 1.3 Å", "on_the_relaxed_bare_face": "each element's outermost atom lies at a depth of 0.0 Å for O and 0.4 Å for Hf", "hse06_gap_eV": 6.04, "r2scan_rvv10_gap_without_spin_orbit_coupling_eV": 4.95, "spin_orbit_coupling_included": true, "bare_ionisation_energy_eV": 7.11, "bare_electron_affinity_eV": 1.07}, "film": {"formula": "BaTiO3", "space_group": "P4mm", "lattice_lengths_A": [3.976, 3.976, 4.038], "face": "(110)", "cells_in_the_ending": 1, "outer_planes_before_relaxing": "O, BaTiO at 1.4 Å, O₂ at 2.8 Å (the cut goes through a plane of O₂, and leaves it partly filled, with O)", "on_the_relaxed_bare_face": "each element's outermost atom lies at a depth of 0.0 Å for O, 1.0 Å for Ba and 1.2 Å for Ti", "note": "The lattice lengths are the unstrained crystal's, and the bare levels the strained film's.", "hse06_gap_eV": 3.28, "r2scan_rvv10_gap_without_spin_orbit_coupling_eV": 2.21, "spin_orbit_coupling_included": true, "bare_ionisation_energy_eV": 6.81, "bare_electron_affinity_eV": 3.53}, "fit": "3 cells of BaTiO₃(110) on 2 of HfO₂(110), with [1-11] along [1-10], in 72.9 Å² and 225 atoms; the film is strained by +4.8% and +2.1% in the plane and −0.5% along its normal", "values": {"valence_offset_eV": 0.21, "conduction_offset_eV": -2.55, "work_of_separation_J_per_m2": 1.9, "shortest_distance_across_A": 1.83, "interface_dipole_eV": -0.08, "alignment": "straddling (type I), with the lower conduction edge in BaTiO₃ and the higher valence edge in BaTiO₃"}, "standard_errors": {}, "definitions": {"valence_offset_eV": "The film's valence edge less the substrate's.", "conduction_offset_eV": "The film's conduction edge less the substrate's.", "work_of_separation_J_per_m2": "The energy to part the interface into two relaxed slabs, with the film still strained.", "shortest_distance_across_A": "The shortest distance between an atom of the substrate and one of the film.", "interface_dipole_eV": "How far joining raises the film's levels against the substrate's, from where a common vacuum level puts them."}, "search": ["the learned potential PET-MAD, with D3's dispersion, relaxed 64 placings of 2 pairs of endings, and has a work of separation of 1.96 J/m² for this one", "HfO₂ ends, before relaxing and in one cell of its face, in HfO₃, Hf at 0.4 Å, O at 0.9 Å, O at 1.3 Å", "BaTiO₃ ends, before relaxing and in one cell of its face, in O, BaTiO at 1.4 Å, O₂ at 2.8 Å (the cut goes through a plane of O₂, and leaves it partly filled, with O)"], "other_endings": ["in the same DFT with HfO₂ ending in O, Hf₂O at 0.6 Å, O₂ at 0.9 Å, HfO₃ at 2.4 Å, which ranks 0.21 J/m² behind: valence offset +0.80 eV, conduction offset −1.95 eV, dipole +0.44 eV and work of separation 1.82 J/m², with a bare ionisation energy of 7.18 eV for HfO₂ and Ti–O nearest across (its joined cell's furthest atom, of O, moved 2.14 Å; less sure, for a rearranged joined cell and the start of a reaction or of mixing)"], "bonding": "shortest distance across 1.83 Å (Ti–O, the film's atom first); contacts within 1.17 times their covalent radii and 0.7 Å of both atoms' shortest: Ti–O 2.7 per nm² at 1.83–2.32 Å, O–Hf 5.5 per nm² at 2.02–2.14 Å, Ba–O 5.5 per nm² at 2.72–3.06 Å", "structure": {"cell_A": [[0.0, 7.24, 0.0], [-10.074, 0.0, 0.0], [0.0, 0.0, 50.4]], "symbols": "O O O Hf Hf O O Hf Hf O O O O O O Hf Hf O O Hf Hf O O O O O O Hf Hf O O Hf Hf O O O O O O Hf Hf O O Hf Hf O O O O O O Hf Hf O O Hf Hf O O O O O O Hf Hf O O Hf Hf O O O O O O Hf Hf O O Hf Hf O O O O O O Hf Hf O O Hf Hf O O O O O O Hf Hf O O Hf Hf O O O O O O Hf Hf O O Hf Hf O O O O Ba Ti O O O Ba Ti O O O Ba Ti O O O Ba Ti O O O Ba Ti O O O Ba Ti O O O Ba Ti O O O Ba Ti O O O Ba Ti O O O Ba Ti O O O Ba Ti O O O Ba Ti O O O Ba Ti O O O Ba Ti O O O Ba Ti O O O Ba Ti O O O Ba Ti O O O Ba Ti O O O Ba Ti O O O Ba Ti O O O Ba Ti O O", "substrate_atoms": 120, "positions_from_the_learned_potential_A": [[-3.82, 3.31, 6.58], [-1.64, 0.47, 6.61], [-1.22, 3.24, 6.76], [-5.0, 4.9, 7.03], [-5.1, 1.58, 7.06], [-4.19, 6.81, 7.1], [-1.77, 5.32, 7.92], [-2.51, 3.36, 8.34], [-2.5, 7.16, 8.36], [-3.76, 1.67, 8.68], [-4.29, 4.51, 8.79], [-1.22, 1.63, 8.79], [-3.78, 6.79, 10.16], [-1.81, 3.94, 10.21], [-1.26, 6.7, 10.3], [-5.02, 1.24, 10.47], [-5.06, 5.04, 10.62], [-4.33, 3.07, 11.07], [-1.82, 1.58, 11.51], [-2.52, 6.87, 12.02], [-2.52, 3.38, 12.15], [-3.78, 5.2, 12.29], [-4.34, 0.69, 12.37], [-1.26, 5.09, 12.4], [-3.78, 3.04, 13.81], [-1.82, 0.19, 13.84], [-1.26, 2.92, 13.92], [-5.03, 4.74, 14.06], [-5.03, 1.25, 14.19], [-4.34, 6.54, 14.7], [-1.82, 5.05, 15.13], [-2.52, 3.11, 15.63], [-2.52, 6.85, 15.76], [-3.78, 1.43, 15.91], [-4.34, 4.16, 15.98], [-1.26, 1.32, 16.02], [-3.78, 6.51, 17.42], [-1.82, 3.67, 17.46], [-1.26, 6.39, 17.53], [-5.03, 0.98, 17.68], [-5.03, 4.72, 17.81], [-4.32, 2.77, 18.26], [-1.8, 1.27, 18.74], [-2.55, 6.57, 19.23], [-2.54, 3.05, 19.33], [-3.77, 4.89, 19.5], [-4.29, 0.44, 19.6], [-1.27, 4.74, 19.6], [-3.75, 2.74, 20.98], [-1.66, 6.97, 20.99], [-1.21, 2.58, 21.13], [-4.99, 4.37, 21.47], [-5.0, 0.99, 21.48], [-4.3, 6.22, 21.84], [-1.63, 4.73, 22.51], [-2.44, 2.74, 22.82], [-2.57, 6.53, 22.87], [-3.63, 1.1, 22.97], [-4.15, 3.71, 23.25], [-1.2, 0.76, 23.27], [-8.86, 3.31, 6.58], [-6.67, 0.47, 6.61], [-6.25, 3.24, 6.76], [-10.04, 4.9, 7.03], [-0.06, 1.58, 7.06], [-9.23, 6.81, 7.1], [-6.81, 5.32, 7.92], [-7.55, 3.36, 8.34], [-7.53, 7.16, 8.36], [-8.8, 1.67, 8.68], [-9.32, 4.51, 8.79], [-6.26, 1.63, 8.79], [-8.82, 6.79, 10.16], [-6.85, 3.94, 10.21], [-6.3, 6.7, 10.3], [-10.05, 1.24, 10.47], [-0.02, 5.04, 10.62], [-9.37, 3.07, 11.07], [-6.86, 1.58, 11.51], [-7.55, 6.87, 12.02], [-7.55, 3.38, 12.15], [-8.81, 5.2, 12.29], [-9.38, 0.69, 12.37], [-6.29, 5.09, 12.4], [-8.81, 3.04, 13.81], [-6.86, 0.19, 13.84], [-6.29, 2.92, 13.92], [-10.07, 4.74, 14.06], [-10.07, 1.25, 14.19], [-9.38, 6.54, 14.7], [-6.86, 5.05, 15.13], [-7.55, 3.11, 15.63], [-7.55, 6.85, 15.76], [-8.81, 1.43, 15.91], [-9.38, 4.16, 15.98], [-6.29, 1.32, 16.02], [-8.81, 6.51, 17.42], [-6.86, 3.67, 17.46], [-6.29, 6.39, 17.53], [-10.07, 0.98, 17.68], [-10.07, 4.72, 17.81], [-9.37, 2.78, 18.36], [-6.81, 1.32, 18.8], [-7.53, 6.6, 19.24], [-7.56, 3.11, 19.45], [-8.82, 4.95, 19.5], [-9.27, 0.48, 19.67], [-6.3, 4.76, 19.71], [-8.78, 3.04, 21.32], [-6.76, 7.09, 21.06], [-6.31, 2.64, 21.26], [-0.07, 4.53, 21.21], [-0.0, 0.93, 21.51], [-9.28, 6.16, 22.01], [-6.66, 4.75, 22.83], [-7.48, 2.77, 23.09], [-7.51, 6.63, 22.88], [-8.73, 1.17, 23.04], [-8.89, 3.97, 24.29], [-6.2, 1.01, 23.3], [-0.38, 2.99, 43.82], [-9.66, 0.64, 42.79], [-9.85, 4.06, 42.6], [-1.08, 5.46, 42.65], [-8.64, 5.56, 41.39], [-0.32, 3.07, 41.17], [-7.99, 3.03, 39.87], [-1.4, 1.78, 39.93], [-2.81, 2.97, 39.93], [-0.31, 3.07, 38.48], [-8.7, 5.49, 38.53], [-9.69, 0.61, 37.1], [-9.8, 4.19, 37.1], [-1.1, 5.4, 37.11], [-8.7, 5.49, 35.68], [-0.31, 3.07, 35.73], [-8.01, 3.02, 34.31], [-1.4, 1.78, 34.31], [-2.78, 2.98, 34.31], [-0.31, 3.07, 32.88], [-8.7, 5.49, 32.94], [-9.69, 0.61, 31.51], [-9.8, 4.19, 31.51], [-1.1, 5.4, 31.51], [-8.75, 5.47, 30.06], [-0.3, 3.04, 30.1], [-8.03, 2.94, 28.62], [-1.35, 1.7, 28.71], [-2.7, 2.94, 28.69], [-0.21, 3.04, 27.01], [-8.64, 5.45, 27.3], [-9.85, 0.69, 25.59], [-0.19, 4.09, 25.49], [-1.17, 5.64, 25.94], [-1.39, 3.06, 24.57], [-3.74, 5.4, 43.82], [-2.94, 3.05, 42.79], [-3.13, 6.47, 42.6], [-4.44, 0.63, 42.65], [-1.92, 0.73, 41.39], [-3.67, 5.49, 41.17], [-1.27, 5.45, 39.87], [-4.76, 4.19, 39.93], [-6.17, 5.38, 39.93], [-3.66, 5.49, 38.48], [-1.99, 0.66, 38.53], [-2.97, 3.02, 37.1], [-3.08, 6.6, 37.1], [-4.46, 0.57, 37.11], [-1.99, 0.66, 35.68], [-3.66, 5.49, 35.73], [-1.29, 5.43, 34.31], [-4.76, 4.19, 34.31], [-6.14, 5.4, 34.31], [-3.66, 5.49, 32.88], [-1.99, 0.66, 32.94], [-2.97, 3.02, 31.51], [-3.08, 6.6, 31.51], [-4.46, 0.57, 31.51], [-1.99, 0.61, 30.02], [-3.64, 5.49, 30.14], [-1.17, 5.32, 28.71], [-4.8, 4.25, 28.85], [-6.18, 5.44, 28.77], [-3.71, 5.34, 27.36], [-2.08, 0.69, 27.19], [-3.38, 2.85, 26.05], [-3.0, 6.49, 26.2], [-4.62, 0.49, 26.02], [-3.41, 5.9, 24.6], [-7.1, 0.58, 43.82], [-6.3, 5.47, 42.79], [-6.49, 1.64, 42.6], [-7.8, 3.04, 42.65], [-5.28, 3.15, 41.39], [-7.03, 0.66, 41.17], [-4.63, 0.62, 39.87], [-8.11, 6.61, 39.93], [-9.52, 0.55, 39.93], [-7.02, 0.66, 38.48], [-5.34, 3.07, 38.53], [-6.33, 5.43, 37.1], [-6.44, 1.78, 37.1], [-7.82, 2.98, 37.11], [-5.34, 3.07, 35.68], [-7.02, 0.66, 35.73], [-4.65, 0.61, 34.31], [-8.12, 6.6, 34.31], [-9.5, 0.57, 34.31], [-7.02, 0.66, 32.88], [-5.34, 3.07, 32.94], [-6.33, 5.43, 31.51], [-6.44, 1.78, 31.51], [-7.82, 2.98, 31.51], [-5.32, 3.1, 30.21], [-7.03, 0.71, 30.13], [-4.75, 0.64, 28.76], [-8.13, 6.55, 28.58], [-9.61, 0.57, 28.61], [-7.09, 0.59, 27.28], [-5.38, 3.12, 27.58], [-6.31, 4.86, 25.85], [-6.38, 0.88, 25.59], [-6.95, 2.53, 25.17], [-7.52, 6.79, 24.91]], "relaxed_positions_A": [[-3.82, 3.31, 6.58], [-1.64, 0.47, 6.61], [-1.22, 3.24, 6.76], [-5.0, 4.9, 7.03], [-5.1, 1.58, 7.06], [-4.19, 6.81, 7.1], [-1.77, 5.32, 7.92], [-2.51, 3.36, 8.34], [-2.5, 7.16, 8.36], [-3.76, 1.67, 8.68], [-4.29, 4.51, 8.79], [-1.22, 1.63, 8.79], [-3.78, 6.79, 10.16], [-1.81, 3.94, 10.21], [-1.26, 6.7, 10.3], [-5.02, 1.24, 10.47], [-5.06, 5.04, 10.62], [-4.33, 3.07, 11.07], [-1.82, 1.58, 11.51], [-2.52, 6.87, 12.02], [-2.52, 3.38, 12.15], [-3.78, 5.2, 12.29], [-4.34, 0.69, 12.37], [-1.26, 5.09, 12.4], [-3.78, 3.04, 13.81], [-1.82, 0.19, 13.84], [-1.26, 2.92, 13.92], [-5.03, 4.74, 14.06], [-5.03, 1.25, 14.19], [-4.34, 6.54, 14.7], [-1.82, 5.05, 15.13], [-2.52, 3.11, 15.63], [-2.52, 6.85, 15.76], [-3.78, 1.43, 15.91], [-4.34, 4.16, 15.98], [-1.26, 1.32, 16.02], [-3.78, 6.51, 17.42], [-1.82, 3.67, 17.46], [-1.26, 6.39, 17.53], [-5.03, 0.98, 17.68], [-5.03, 4.72, 17.81], [-4.33, 2.77, 18.27], [-1.81, 1.27, 18.72], [-2.55, 6.56, 19.23], [-2.54, 3.04, 19.33], [-3.77, 4.89, 19.5], [-4.3, 0.43, 19.6], [-1.27, 4.74, 19.6], [-3.76, 2.74, 20.98], [-1.67, 6.98, 20.98], [-1.21, 2.57, 21.12], [-5.0, 4.37, 21.46], [-5.0, 0.99, 21.47], [-4.31, 6.22, 21.84], [-1.63, 4.72, 22.49], [-2.45, 2.74, 22.81], [-2.58, 6.52, 22.87], [-3.62, 1.09, 22.96], [-4.17, 3.7, 23.25], [-1.19, 0.72, 23.28], [-8.86, 3.31, 6.58], [-6.67, 0.47, 6.61], [-6.25, 3.24, 6.76], [-10.04, 4.9, 7.03], [-0.06, 1.58, 7.06], [-9.23, 6.81, 7.1], [-6.81, 5.32, 7.92], [-7.55, 3.36, 8.34], [-7.53, 7.16, 8.36], [-8.8, 1.67, 8.68], [-9.32, 4.51, 8.79], [-6.26, 1.63, 8.79], [-8.82, 6.79, 10.16], [-6.85, 3.94, 10.21], [-6.3, 6.7, 10.3], [-10.05, 1.24, 10.47], [-0.02, 5.04, 10.62], [-9.37, 3.07, 11.07], [-6.86, 1.58, 11.51], [-7.55, 6.87, 12.02], [-7.55, 3.38, 12.15], [-8.81, 5.2, 12.29], [-9.38, 0.69, 12.37], [-6.29, 5.09, 12.4], [-8.81, 3.04, 13.81], [-6.86, 0.19, 13.84], [-6.29, 2.92, 13.92], [-10.07, 4.74, 14.06], [-10.07, 1.25, 14.19], [-9.38, 6.54, 14.7], [-6.86, 5.05, 15.13], [-7.55, 3.11, 15.63], [-7.55, 6.85, 15.76], [-8.81, 1.43, 15.91], [-9.38, 4.16, 15.98], [-6.29, 1.32, 16.02], [-8.81, 6.51, 17.42], [-6.86, 3.67, 17.46], [-6.29, 6.39, 17.53], [-10.07, 0.98, 17.68], [-10.07, 4.72, 17.81], [-9.38, 2.78, 18.37], [-6.83, 1.31, 18.78], [-7.53, 6.59, 19.25], [-7.56, 3.1, 19.45], [-8.82, 4.95, 19.49], [-9.29, 0.46, 19.67], [-6.3, 4.76, 19.71], [-8.78, 3.02, 21.31], [-6.77, 7.09, 21.05], [-6.32, 2.63, 21.25], [-0.07, 4.53, 21.2], [-0.01, 0.91, 21.52], [-9.28, 6.15, 22.01], [-6.67, 4.75, 22.82], [-7.48, 2.76, 23.1], [-7.5, 6.63, 22.88], [-8.73, 1.16, 23.04], [-8.91, 3.96, 24.27], [-6.19, 1.01, 23.29], [-0.38, 2.98, 43.81], [-9.65, 0.64, 42.78], [-9.85, 4.05, 42.59], [-1.08, 5.45, 42.64], [-8.63, 5.56, 41.38], [-0.31, 3.07, 41.16], [-7.98, 3.03, 39.86], [-1.4, 1.78, 39.92], [-2.8, 2.96, 39.92], [-0.3, 3.07, 38.47], [-8.7, 5.48, 38.52], [-9.68, 0.6, 37.1], [-9.79, 4.18, 37.1], [-1.1, 5.39, 37.1], [-8.7, 5.48, 35.67], [-0.3, 3.07, 35.72], [-8.0, 3.01, 34.3], [-1.4, 1.77, 34.3], [-2.78, 2.98, 34.3], [-0.3, 3.07, 32.88], [-8.7, 5.48, 32.93], [-9.68, 0.6, 31.5], [-9.79, 4.18, 31.5], [-1.1, 5.39, 31.5], [-8.75, 5.46, 30.06], [-0.31, 3.03, 30.08], [-8.03, 2.94, 28.61], [-1.35, 1.69, 28.71], [-2.71, 2.93, 28.69], [-0.21, 3.03, 27.0], [-8.61, 5.46, 27.3], [-9.84, 0.66, 25.59], [-0.21, 4.07, 25.47], [-1.17, 5.62, 25.94], [-1.41, 3.04, 24.57], [-3.74, 5.4, 43.81], [-2.94, 3.05, 42.78], [-3.13, 6.47, 42.59], [-4.44, 0.62, 42.64], [-1.92, 0.73, 41.38], [-3.67, 5.48, 41.16], [-1.27, 5.44, 39.86], [-4.75, 4.19, 39.92], [-6.16, 5.37, 39.92], [-3.66, 5.48, 38.47], [-1.98, 0.65, 38.52], [-2.97, 3.01, 37.1], [-3.08, 6.6, 37.1], [-4.46, 0.57, 37.1], [-1.98, 0.65, 35.67], [-3.66, 5.48, 35.72], [-1.29, 5.43, 34.3], [-4.76, 4.18, 34.3], [-6.14, 5.39, 34.3], [-3.66, 5.48, 32.88], [-1.98, 0.65, 32.93], [-2.97, 3.01, 31.5], [-3.08, 6.6, 31.5], [-4.46, 0.57, 31.5], [-1.99, 0.61, 30.02], [-3.64, 5.48, 30.13], [-1.16, 5.3, 28.7], [-4.8, 4.24, 28.85], [-6.18, 5.44, 28.76], [-3.71, 5.32, 27.36], [-2.08, 0.68, 27.18], [-3.39, 2.85, 26.05], [-3.0, 6.48, 26.2], [-4.62, 0.47, 26.03], [-3.4, 5.88, 24.6], [-7.09, 0.57, 43.81], [-6.29, 5.46, 42.78], [-6.49, 1.64, 42.59], [-7.8, 3.04, 42.64], [-5.28, 3.14, 41.38], [-7.03, 0.65, 41.16], [-4.63, 0.61, 39.86], [-8.11, 6.6, 39.92], [-9.52, 0.55, 39.92], [-7.02, 0.65, 38.47], [-5.34, 3.07, 38.52], [-6.33, 5.43, 37.1], [-6.44, 1.77, 37.1], [-7.82, 2.98, 37.1], [-5.34, 3.07, 35.67], [-7.02, 0.65, 35.72], [-4.65, 0.6, 34.3], [-8.12, 6.6, 34.3], [-9.5, 0.57, 34.3], [-7.02, 0.65, 32.88], [-5.34, 3.07, 32.93], [-6.33, 5.43, 31.5], [-6.44, 1.77, 31.5], [-7.82, 2.98, 31.5], [-5.32, 3.09, 30.21], [-7.04, 0.7, 30.12], [-4.75, 0.64, 28.76], [-8.12, 6.56, 28.59], [-9.61, 0.56, 28.62], [-7.1, 0.59, 27.28], [-5.4, 3.1, 27.59], [-6.28, 4.86, 25.85], [-6.39, 0.88, 25.6], [-6.94, 2.54, 25.16], [-7.5, 6.79, 24.91]], "largest_force_eV_per_A": 0.012}, "notes_on_the_results": {"warnings": ["In the slab of BaTiO₃, the elements' potentials have shifted from the bulk's by amounts that differ by 0.71 eV, and their mean places its edges.", "BaTiO₃'s bare levels, and so the dipole, are those of its partly filled plane, and may be far from a real surface's. So may the line-up, where the crystals hardly bond.", "The joined cell has rearranged, moving an atom of O in BaTiO₃ by 1.3 Å, and another search could end elsewhere.", "The crystals have begun to react or mix, and the values include that. These atoms have lost at least half of their shortest bonds to their own crystal, and are bonded to the other: 1 O of HfO₂ (from Hf to Ti)."]}, "run_times": ["structure search with the learned potential PET-MAD and D3 (225 atoms): 1,000 s on 16 vCPUs (AMD EPYC).", "r²SCAN+rVV10 potentials and edges of a bulk crystal in our DFT code, 2 runs (5 to 12 atoms): 7 to 10 s each on 16 vCPUs (Intel Xeon).", "HSE06 band edges of a bulk crystal in our DFT code, 2 runs (5 to 12 atoms): 11 to 14 s each on 16 vCPUs (AMD EPYC, Intel Xeon).", "r²SCAN+rVV10 relaxation of a slab in our DFT code, 5 runs (105 to 225 atoms): 86 to 943 s each on 16 vCPUs (AMD EPYC, Intel Xeon).", "r²SCAN+rVV10 single point of a slab in our DFT code, 5 runs (105 to 225 atoms): 84 to 441 s each on 16 vCPUs (AMD EPYC, Intel Xeon)."]}